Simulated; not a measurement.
{"formula": "Cm4TiO4Se4", "space_group": "C2/m", "property": "effective masses", "method": {"name": "r²SCAN without spin–orbit coupling or phonons, as the bare bands' conductivity masses, averaged over each edge's carriers at 300 K", "program": "The DFT code and BoltzTraP2 26.3.1", "known_error": "We have no test on magnets or on f bands, whose masses depend strongly on the functional."}, "notes": ["A carrier's mass is the harmonic mean over directions.", "The distance to the next band is the least at one k-point, among the states within 0.1 eV of the edge.", "The masses are averaged over magnetic domains.", "The moments are held in their order, which a real crystal may have lost at 300 K. Another order, even of nearly the same energy, can halve or double a heavy mass.", "In reality an actinide's 5f bands are much changed by spin–orbit coupling and by correlation, which are left out, so the figures for any edge that is made of them are only a rough guide.", "The remaining notes are on the crystal's structure and ground state.", "Nearly all the compounds of Cm from which the hull is built are copies of like elements' compounds, so a missing competing phase is likelier than usual.", "r²SCAN can choose the wrong magnetic order, or give one to a crystal that really has none."], "caution": "Some of these results are doubtful; see the notes after them.", "structure": {"cell": {"a": 16.139, "b": 3.803, "c": 9.78, "beta": 118.01}, "sites": [["Cm", "4i", 0.2241, 0, 0.3221], ["Cm", "4i", 0.4756, 0, 0.6681], ["Ti", "2a", 0, 0, 0], ["O", "4i", 0.0517, 0, 0.2188], ["O", "4i", 0.3171, 0, 0.5897], ["Se", "4i", 0.1159, 0, 0.6313], ["Se", "4i", 0.3818, 0, 0.9847]], "relaxed_in": "r²SCAN", "starting_structure": "a guess, made by putting other elements into another crystal's structure, with its cell estimated from like compounds, by learned potentials and a fit to DFT's volumes"}, "values": {"electron_mass_mₑ": 0.73, "electron_masses_by_direction_mₑ": {"along b": 0.26, "at 13° from a": 4.9, "at 13° from the normal to the ab plane": 45}, "electron_density_of_states_mass_mₑ": 2.1, "effective_density_of_conduction_states_at_300_K_per_cm3": 7.7e+19, "distance_to_the_next_conduction_band_of_its_spin_eV": 0.72, "hole_mass_mₑ": 1.0, "hole_masses_by_direction_mₑ": {"along b": 0.44, "at 3° from a": 1.5, "at 3° from the normal to the ab plane": 18}, "hole_density_of_states_mass_mₑ": 1.8, "effective_density_of_valence_states_at_300_K_per_cm3": 6.1e+19, "distance_to_the_next_valence_band_of_its_spin_eV": 0.09}, "ground_state": {"method": "r²SCAN", "program": "dft", "energy_above_hull_meV_per_atom": 0, "magnetic_order": "antiferromagnetic"}, "notes_on_the_results": {"notes": ["The gap of these bands, 0.59 eV, is well under HSE06's, 1.24, so a light band's mass is probably too light.", "The magnetic cell is twice as large as the crystal's primitive cell. That folds the bands, so the next band can be the same one, brought from another wavevector.", "The remaining notes are on the crystal's structure and ground state.", "The ground state's band edges weren't searched for again with spin–orbit coupling, so its gap with that may be too wide.", "At its size, the gap in r²SCAN is typically 20 to 40% too narrow, by our tests, and can be under half the real one."]}, "run_times": {"this_property": ["r²SCAN single point with band energies, 7 runs (26 atoms, 80 k-points, spin-polarised): from 2.4 min (bands at 61 k-points) to 8.0 min (bands at 271 k-points) on 16 vCPUs (Intel Xeon), summing to 38 min.", "BoltzTraP2, band interpolation and Boltzmann transport (26 atoms, 10 bands, 585 irreducible k-points): 9 s on 4 vCPUs (AMD EPYC).", "Together these used 10 vCPU-hours."]}}